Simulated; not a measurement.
{"series": "Adsorption of ethyl compounds, EtX, on a free monolayer of MoS₂, with one top S in 16 missing", "what_changes": "the head group X", "about": "These values are gathered from the members' own records, and the series may have further members that aren't given here. A pair of members is compared in the methods that have both. The methods disagree on it if two put it in opposite orders, each by more than any stated margin, and it's otherwise too close to tell if one is within that margin. Signs are counted likewise. A percentage is null where the mean size is within the margin. Agreement between methods doesn't show that they're right.", "quantities": [{"quantity": "adsorption energy, in eV", "methods_and_checks": ["Plane-wave PAW DFT, with one adsorbate in a periodic slab's cell. A learned potential proposed the poses, r²SCAN+rVV10 relaxed the best, and the other functionals took its lowest structure, which they relaxed again on metals and left as it was elsewhere, so another form may be lower in them. Each value is for the lowest structure found in which the adsorbate stays whole, counted from the clean slab and the free adsorbate, and is negative for binding. A member that reacted in every start, or in effect in its lowest structure, is missing. Reactions weren't searched for and no barrier was calculated, so a member with no remark on a lower product may be only metastable too. Members can also differ in their cell, as each one's coverage shows, and unlike surfaces in their slab's thickness and in how fully they're ended."], "members": [{"member": "C2H6", "note": "0.7 per nm²; no bond to the surface; its class is unchecked against measurements", "r²SCAN+rVV10": -0.24, "rev-vdW-DF2": -0.24, "RPBE-D3": -0.29, "HSE06-D3": -0.34, "ωB97M-V": -0.3}, {"member": "EtOH", "note": "0.7 per nm²; no bond to the surface; its class is unchecked against measurements", "r²SCAN+rVV10": -0.36, "rev-vdW-DF2": -0.32, "RPBE-D3": -0.35, "HSE06-D3": -0.41, "ωB97M-V": -0.4}, {"member": "EtSH", "note": "0.7 per nm²; S bonded to the surface's Mo at 2.46 Å; its class is unchecked against measurements", "r²SCAN+rVV10": -0.52, "rev-vdW-DF2": -0.48, "RPBE-D3": -0.28, "HSE06-D3": -1.05, "ωB97M-V": -0.7}], "agreement": {"margin": 0.05, "all methods": {"on_each_member's_sign": {"agree": 3, "disagree": 0}, "on_each_pair's_order": {"agree": 1, "disagree": 1, "too_close_to_tell": 1}}, "rev-vdW-DF2 against r²SCAN+rVV10": {"on_each_member's_sign": {"agree": 3, "disagree": 0}, "on_each_pair's_order": {"agree": 3, "disagree": 0}, "mean_difference": 0.0267, "mean_absolute_difference_as_percent_of_the_mean_size": 7.1, "mean_absolute_difference_in_changes_between_members_as_percent_of_their_mean_size": 14.3}, "RPBE-D3 against r²SCAN+rVV10": {"on_each_member's_sign": {"agree": 3, "disagree": 0}, "on_each_pair's_order": {"agree": 1, "disagree": 1, "too_close_to_tell": 1}, "mean_difference": 0.0667, "mean_absolute_difference_as_percent_of_the_mean_size": 26.8, "mean_absolute_difference_in_changes_between_members_as_percent_of_their_mean_size": 103.6}, "HSE06-D3 against r²SCAN+rVV10": {"on_each_member's_sign": {"agree": 3, "disagree": 0}, "on_each_pair's_order": {"agree": 3, "disagree": 0}, "mean_difference": -0.227, "mean_absolute_difference_as_percent_of_the_mean_size": 60.7, "mean_absolute_difference_in_changes_between_members_as_percent_of_their_mean_size": 171.4}, "ωB97M-V against r²SCAN+rVV10": {"on_each_member's_sign": {"agree": 3, "disagree": 0}, "on_each_pair's_order": {"agree": 3, "disagree": 0}, "mean_difference": -0.0933, "mean_absolute_difference_as_percent_of_the_mean_size": 25.0, "mean_absolute_difference_in_changes_between_members_as_percent_of_their_mean_size": 50.0}}}]}